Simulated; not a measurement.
{"film": "amorphous In–Ga oxide (In:Ga = 2:1)", "defect": "one H in an oxygen vacancy", "series": "Single H atoms in oxygen vacancies in amorphous In–Ga oxide (In:Ga = 2:1), from site to site", "method": "Plane-wave PAW DFT in our DFT code, at the one k-point (¼, ¼, ¼) and at the film's own fixed lattice. r²SCAN found the structures, with the middle of a smooth cutoff at 330 eV in the searches and then at 540 eV. HSE06, DD-PBE0 and HISS are single points at those structures, at 510 eV. DD-PBE0 has 1/ε∞ = 0.259 of exact exchange, by the film's calculated ε∞, and HISS is a double range-separated hybrid. An even number of electrons was relaxed without spin, and then tested for a lower magnetic state in r²SCAN, but in the hybrids only at saddles with a narrow gap. \"HSE06, relaxed\" is no single point, but has each structure converged again in HSE06. At each charge DFT relaxed starting structures about the site, and for a full shell that stayed there a learned potential proposed more. The lowest form at the site was taken, which needn't be the lowest in the cell. Where hops were searched, it then settled, step by step, into any lower minimum that it reaches with its electrons kept, either over less than 0.2 eV or, if that minimum is no hop away, by a way no higher than its lowest hop. Values are for the settled form unless they say otherwise. Only forms with the H on metal were searched, and a hydroxyl beside trapped electrons may lie lower. Further electrons count as the defect's if a metal within 4.2 Å of the H has a good share of them, so their trap may be a new bond beside it. Some starts at −1 moved metals or an O by 1 to 3 Å to make room for one, and how fast such a form arises is unknown. The learned potential followed up only the first round of those starts, and only where that gave a new or lower form. A hop moves an O or H by over 1.5 Å to another site, or changes what an H is bonded to. It keeps any trapped electrons at every minimum and saddle on its way, and in r²SCAN has a barrier back of at least 0.15 eV. Its barrier is r²SCAN's highest saddle over the start, with no zero-point energy or correction for images. Where it has several, those within 0.1 eV of that one were tested too, and some lower ones, as where its prefactor is large. Its rate adds the waiting time over any of them that lengthens the wait by a quarter or more in some method. An untested one may still be the slowest. A rate is along that one way, and counts no time in any minimum but the start. A hop's end may fall further. A single hop may be undone, so these aren't the activation energies of diffusion. Climbing-image nudged elastic bands (NEBs) ran towards the likeliest neighbouring minima. A saddle was sought at each hump, and any that converged was relaxed down both sides, until saddles, or NEBs with no hump, joined the two ends, or a few rounds had run. The lowest hops found are given, with each sort of end in turn. Rates are from harmonic transition-state theory with quantum modes and no thermal expansion, times Skodje and Truhlar's tunnelling factor for a parabolic barrier. A prefactor is one saddle's rate divided by exp(−barrier/kT), so it includes the zero-point energy, which the barrier leaves out. Every method's rate has r²SCAN's prefactor, in which any other mode within 15 cm⁻¹ of zero counts as 15. The modes are the whole cell's, at the lower cutoff. Structures and charges are r²SCAN's. In, Ga and Zn count as bonded to O within 2.65, 2.35 and 2.5 Å, and to H within 2.45, 2.2 and 2.25. A bond to O is broken or made if it passes that by 0.15 Å on both sides. Coordinates are in Å from the O, the vacant site, the H or the middle of two H.", "film's_making": "The film is modelled by 8 cubic, periodic and stoichiometric cells of 180 atoms, with no surface and no hydrogen of their own. A learned potential cooled each from a melt, at 10 K/ps from 1,900 to 700 K, at no pressure. r²SCAN relaxed the cells to zero pressure, though a cube keeps a shear stress of about 1 GPa, and aged them: it put a vacancy (neutral, and +2) or a proton at each O, or a hydride beside each metal atom, relaxed, undid that and relaxed again, and kept any form that was over 0.04 eV lower with no O–O or metal–metal bond. A wider search can still find lower ones. A sputtered or ALD film isn't made so, and its structure may differ.", "known_errors": "At 34 sites r²SCAN's search was repeated with twice the effort and another seed. Of their 50 lowest barriers, 37 stayed within 0.05 eV. The rest moved by a median of 24%, and three several-fold, mostly as the defect began in another form. At the full cutoff and with opposite finite differences, 12 hops' r²SCAN prefactors moved by 0.08 of a decade (root mean square; 20%), but the harmonic approximation itself wasn't tested. Converged again in cells eight times as large, in r²SCAN at the lower cutoff, 61 barriers moved by 0.10 eV (root mean square; 12% of their mean), and most where the defect rearranges the film widely. Nine more had saddles whose filled level lay over r²SCAN's conduction edge or within 0.3 eV of it, and at least four of those ionised. Even with their electrons kept at the defect, the nine fell by 25% on average (17% in HSE06 at those structures), and two by over 75%. At the same structures, 31 r²SCAN barriers differed in VASP by 0.05 eV (root mean square; 6%). Against the RPA at the same structures, 36 barriers of defects with H were on average 12% lower in r²SCAN, and 7 to 8% in HSE06 and DD-PBE0, while HISS's scattered by 12%. For 24 of bare vacancies, the root mean square difference was 5% in HSE06 and DD-PBE0, 10% in r²SCAN and 14% in HISS.", "lab_check": "We found no measured barrier or rate that is known to be this defect's, so these values are unchecked. Models of films' anneals and transistors' drift that were built on like calculations have missed their tests against measurements.", "cell": {"atoms": "In48 Ga24 O108", "side_Å": 13.28, "film's_density_g/cm³": 6.44}, "site": "cell 6, site 120 (In2Ga), an O that was chosen at random, apart from its cell's others", "charges": [{"charge": "+1", "start": {"vacant_O_site_in_the_perfect_film": {"its_metals_(and_how_many_O_each_has)": "Ga at 1.88 Å (5 O), In at 2.11 Å (5 O), In at 2.15 Å (6 O)", "Bader_charge_e": -1.28, "electron's_potential_energy_over_the_mean_at_O_eV": 0.12}, "hydrogen_is": "H on metal", "hydrogen": [{"nearest_O_Å": 2.468, "its_metals": "Ga at 1.90 Å (4 O), In at 1.95 Å (4 O), In at 2.43 Å (5 O)", "Bader_charge_e": -0.49}]}, "search": "54 relaxations at neighbouring places, 21 NEBs and 37 saddles", "ionising": "It can give electrons to the conduction band, as it becomes a hydroxyl. In r²SCAN the lowest such way found has its top 1.17 eV over the start. That is only an upper bound, and has no rate, since the band lies well over its true edge at this k-point. That way is lower than any hop that was found at this charge, so in r²SCAN it would probably ionise first.", "hops": [{"hop": "from H on metal to a hydroxyl", "saddles_on_the_way": 2, "H_moves_Å": [2.29], "film's_change": {"furthest_move": "In by 0.83 Å", "move_over_0.5_Å": "1 In, 2 Ga and 3 O", "bonds_broken": "1 In–O and 3 Ga–O", "bonds_made": "1 In–O and 1 Ga–O"}, "saddle": {"its_unstable_mode_moves_most": "H", "hydrogen": [{"nearest_O_Å": 1.438, "next_O_Å": 2.6, "between_those_O_Å": 3.15, "nearest_O's_metals": "In at 2.19 Å (6 O), In at 2.19 Å (6 O), In at 2.22 Å (5 O)", "its_metals": "Ga at 1.67 Å (3 O)", "Bader_charge_e": -0.02}], "atoms_within_3.5_Å_of_the_moving_H_xyz": "H 0.00 0.00 0.00; O -0.71 1.23 -0.20; Ga -0.26 -1.63 0.26; In 1.16 2.24 0.46; O -1.87 -1.34 1.22; In -1.23 1.09 -2.32; O 0.35 -0.09 -2.84; O -0.39 -2.74 -1.26; O 0.38 -2.66 1.75; In -2.62 1.87 0.65; O 1.73 2.49 -1.42", "imaginary_wavenumber_cm⁻¹": 1132}, "end": {"hydrogen_is": "a hydroxyl", "hydrogen": [{"nearest_O_Å": 0.981, "next_O_Å": 1.84, "between_those_O_Å": 2.79, "nearest_O's_metals": "In at 2.24 Å (6 O), In at 2.28 Å (6 O), In at 2.41 Å (5 O)", "Bader_charge_e": 0.58}], "trapped_electrons": {"of_the_highest_filled_level": "Ga with 3 O has 29% (and gains 0.81 e), In with 5 O has 12% (and gains 0.32 e)", "closest_of_those_metals": "Ga–In at 2.84 Å, against 3.19 in the perfect film"}}, "end_over_the_start_eV": {"r²SCAN": 0.56, "HSE06": 0.54, "DD-PBE0": 0.56, "HISS": 0.68, "HSE06, relaxed": 0.55}, "barrier_eV": {"r²SCAN": 1.36, "HSE06": 1.42, "DD-PBE0": 1.43, "HISS": 1.5, "HSE06, relaxed": 1.42}, "barrier's_range_across_methods": {"eV": 0.14, "percent_of_their_mean": 10}, "zero-point_change_eV": 0.01, "rates": {"100 °C": {"prefactor_THz": 3.1, "log10_of_the_rate_per_second": {"r²SCAN": -5.9, "HSE06": -6.6, "DD-PBE0": -6.8, "HISS": -7.7, "HSE06, relaxed": -6.7}, "range_in_decades": 1.9, "H's_rate_over_D's": 2.5}, "250 °C": {"prefactor_THz": 1.9, "log10_of_the_rate_per_second": {"r²SCAN": -0.8, "HSE06": -1.3, "DD-PBE0": -1.5, "HISS": -2.1, "HSE06, relaxed": -1.4}, "range_in_decades": 1.3, "H's_rate_over_D's": 1.8}, "400 °C": {"prefactor_THz": 1.7, "log10_of_the_rate_per_second": {"r²SCAN": 2.0, "HSE06": 1.6, "DD-PBE0": 1.5, "HISS": 1.0, "HSE06, relaxed": 1.6}, "range_in_decades": 1.0, "H's_rate_over_D's": 1.6}}}, {"hop": "from H on metal to a hydroxyl", "saddles_on_the_way": 2, "H_moves_Å": [2.84], "film's_change": {"furthest_move": "Ga by 0.77 Å", "move_over_0.5_Å": "1 Ga and 1 O", "bonds_broken": "2 Ga–O", "bonds_made": "1 Ga–O"}, "saddle": {"its_unstable_mode_moves_most": "H", "hydrogen": [{"nearest_O_Å": 1.515, "its_metals": "In at 1.96 Å (4 O)", "Bader_charge_e": -0.02}], "atoms_within_3.5_Å_of_the_moving_H_xyz": "H 0.00 0.00 0.00; O -0.63 -0.06 -1.38; In 0.03 1.26 1.50; O -2.26 0.37 0.94; O 0.63 2.58 0.07; In -0.26 -2.11 -1.66; Ga -1.84 -1.46 1.38; In -2.53 0.85 -1.15; O -1.73 -2.55 -0.14; O 3.21 0.66 -0.31; In 2.29 2.36 -1.06", "imaginary_wavenumber_cm⁻¹": 1269}, "end": {"hydrogen_is": "a hydroxyl", "hydrogen": [{"nearest_O_Å": 1.012, "next_O_Å": 1.71, "between_those_O_Å": 2.7, "nearest_O's_metals": "In at 2.16 Å (6 O), In at 2.20 Å (5 O), In at 2.27 Å (6 O)", "Bader_charge_e": 0.63}], "trapped_electrons": {"of_the_highest_filled_level": "In with 4 O has 19% (and gains 0.61 e), In with 5 O has 10% (and gains 0.30 e)", "closest_of_those_metals": "In–In at 3.30 Å, against 3.64 in the perfect film"}}, "end_over_the_start_eV": {"r²SCAN": -0.02, "HSE06": -0.04, "DD-PBE0": 0.0, "HISS": 0.22, "HSE06, relaxed": -0.04}, "barrier_eV": {"r²SCAN": 1.59, "HSE06": 1.61, "DD-PBE0": 1.63, "HISS": 1.79, "HSE06, relaxed": 1.6}, "barrier's_range_across_methods": {"eV": 0.2, "percent_of_their_mean": 12}, "zero-point_change_eV": -0.04, "rates": {"100 °C": {"prefactor_THz": 140.0, "log10_of_the_rate_per_second": {"r²SCAN": -7.4, "HSE06": -7.6, "DD-PBE0": -7.9, "HISS": -10.1, "HSE06, relaxed": -7.5}, "range_in_decades": 2.7, "H's_rate_over_D's": 3.6}, "250 °C": {"prefactor_THz": 56.0, "log10_of_the_rate_per_second": {"r²SCAN": -1.6, "HSE06": -1.7, "DD-PBE0": -2.0, "HISS": -3.5, "HSE06, relaxed": -1.6}, "range_in_decades": 1.9, "H's_rate_over_D's": 2.1}, "400 °C": {"prefactor_THz": 42.0, "log10_of_the_rate_per_second": {"r²SCAN": 1.7, "HSE06": 1.6, "DD-PBE0": 1.4, "HISS": 0.2, "HSE06, relaxed": 1.7}, "range_in_decades": 1.5, "H's_rate_over_D's": 1.7}}}, {"hop": "H moves among the metals", "saddles_on_the_way": 3, "at_the_highest": "a rearrangement on the way", "H_moves_Å": [4.59], "film's_change": {"furthest_move": "In by 1.30 Å", "move_over_0.5_Å": "3 In, 2 Ga and 14 O", "bonds_broken": "6 In–O and 3 Ga–O", "bonds_made": "9 In–O and 1 Ga–O"}, "saddle": {"its_unstable_mode_moves_most": "H", "hydrogen": [{"nearest_O_Å": 2.422, "its_metals": "In at 2.00 Å (5 O), Ga at 2.07 Å (4 O), In at 2.07 Å (4 O)", "Bader_charge_e": -0.5}], "atoms_within_3.5_Å_of_the_moving_H_xyz": "H 0.00 0.00 0.00; In -0.73 -0.12 -1.86; Ga 0.73 1.60 1.08; In 0.28 -1.51 1.39; O 1.71 -0.02 1.72; O -1.63 -0.97 1.93; O 0.85 1.35 -2.24; O -2.58 0.09 -0.99; O -0.36 2.75 0.01; O 0.15 -2.05 -1.94; O 2.90 -0.54 -0.97; Ga 1.87 -2.14 -1.35; O -0.23 1.74 2.63; O 1.84 -2.64 0.46; O 2.29 2.47 0.38; In -3.29 -0.51 0.76; Ga 3.28 -0.49 0.90", "imaginary_wavenumber_cm⁻¹": 126}, "end": {"hydrogen_is": "H on metal", "hydrogen": [{"nearest_O_Å": 2.534, "its_metals": "Ga at 1.65 Å (4 O), In at 2.04 Å (5 O)", "Bader_charge_e": -0.47}]}, "end_over_the_start_eV": {"r²SCAN": 0.83, "HSE06": 1.06, "DD-PBE0": 1.07, "HISS": 1.24, "HSE06, relaxed": 1.03}, "barrier_eV": {"r²SCAN": 1.79, "HSE06": 1.85, "DD-PBE0": 1.85, "HISS": 1.92, "HSE06, relaxed": 1.81}, "barrier's_range_across_methods": {"eV": 0.13, "percent_of_their_mean": 7}, "zero-point_change_eV": -0.01, "rates": {"100 °C": {"prefactor_THz": 12.0, "log10_of_the_rate_per_second": {"r²SCAN": -11.0, "HSE06": -11.9, "DD-PBE0": -11.9, "HISS": -12.8, "HSE06, relaxed": -11.3}, "range_in_decades": 1.8, "H's_rate_over_D's": 1.1}, "250 °C": {"prefactor_THz": 13.0, "log10_of_the_rate_per_second": {"r²SCAN": -4.1, "HSE06": -4.7, "DD-PBE0": -4.8, "HISS": -5.4, "HSE06, relaxed": -4.3}, "range_in_decades": 1.3, "H's_rate_over_D's": 1.1}, "400 °C": {"prefactor_THz": 13.0, "log10_of_the_rate_per_second": {"r²SCAN": -0.3, "HSE06": -0.7, "DD-PBE0": -0.8, "HISS": -1.3, "HSE06, relaxed": -0.4}, "range_in_decades": 1.0, "H's_rate_over_D's": 1.0}}}]}], "note_on_the_runs": "A run of rough relaxations has up to four, with the time of all and the steps of the longest.", "run_times": ["rough r²SCAN relaxations of a search, in our DFT code, 18 runs (180 atoms): 262 to 914 s each on 8 vCPUs (AMD EPYC, Intel Xeon).", "rough r²SCAN bands, with their saddles and descents, in our DFT code, 21 runs (180 atoms): 468 to 3,704 s each on 8 vCPUs (AMD EPYC, Intel Xeon).", "r²SCAN saddle search and single point, in our DFT code, 4 runs (180 atoms): 211 to 282 s each on 8 vCPUs (AMD EPYC).", "single points in HSE06, DD-PBE0, HISS, with the search for lower states, in our DFT code, 6 runs (180 atoms): 38 to 47 s each on one H200.", "HSE06 saddle search and single point, in our DFT code, 3 runs (180 atoms): 30 to 70 s each on one H200.", "r²SCAN relaxation and single point, in our DFT code, 3 runs (180 atoms): 156 to 172 s each on 8 vCPUs (AMD EPYC).", "HSE06 relaxation and single point, in our DFT code, 3 runs (180 atoms): 21 to 22 s each on one H200.", "the whole cell's rough r²SCAN force constants, by finite differences, in our DFT code, 4 runs (180 atoms): 189 to 198 s each on one H200.", "the whole cell's rough r²SCAN force constants, by finite differences, in our DFT code (180 atoms): 250 s on one H100.", "single points in r²SCAN, HSE06, DD-PBE0, HISS, with the search for lower states, in our DFT code, 2 runs (180 atoms): 68 to 74 s each on one H100."]}